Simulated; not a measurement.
{"property": "how strain changes a point defect's energies", "host": "quartz-type GeO2", "formula": "GeO2", "defect": "Hf on a site of Ge paired with an interstitial H", "symbol": "Hf_Ge–H_i", "method": "Plane-wave PAW DFT, in a supercell of 126 sites with one k-point away from Γ, Gaussian smearing of 0.01 eV and no symmetry, at 0 K and without vibrations, dispersion or spin–orbit coupling. Each charge starts from its own lowest site, structure and spin, which a search of many sites, rebonded shapes and random moves had found in r²SCAN and HSE06, without strain and with an older build. HSE06 relaxed the atoms to 0.005 eV/Å without strain, and to 0.01 at each strain of the series. DD-r²SCAN and r²SCAN each moved the atoms again, without strain. Each method has its own lattice and elastic constants, and its cutoff's middle is 510 eV in HSE06, 570 eV in DD-r²SCAN and 570 eV in r²SCAN. DD-r²SCAN is a dielectric-dependent global hybrid on r²SCAN, whose 33.9% of exact exchange is the inverse of r²SCAN's optical permittivity. Each relaxed cell was searched for lower electronic states. A strained one starts from the unstrained structure and magnetic order, so another form may come lower under strain. Dipoles come from the stress less the perfect supercell's, averaged over the defect's own symmetry. Charged formation energies have Kumagai and Oba's correction, with r²SCAN's static permittivity and its slope in the strain. Their dipoles take the band edge's own slope, in place of the program's estimated offset.", "known_error": "Against measurements, and as a share of their mean size, HSE06 missed the volumes of 12 dopants in Si, Ge, GaAs and diamond by 20% on average, the pressure shifts of 16 levels in Si, Ge, GaAs and InP by 19%, and the traceless dipoles of 6 defects in Si and diamond by 26%, with every clear sign right. Most of those levels' shifts are largely the band's own. No other host was checked, and so no oxide or nitride.", "definitions": "Strain and stress are positive in tension. The conventional cell's a lies along x and its b in the plane of x and y, and tensors are listed as xx, yy, zz, yz, xz and xy. The elastic dipole is minus the formation energy's slope in the strain, with the atoms' chemical potentials fixed. The relaxation volume is that energy's slope in the pressure, where 1 Å³ is 6.24 meV/GPa. It's the crystal's change of volume at a fixed number of sites. An atom's listed neighbours are only its nearest, and may leave out bonds that are over about a tenth longer. A charged defect's values depend on where its electrons go, and have the Fermi level tied to the valence band's top unless they name the conduction band. Where a strain splits either edge, dipoles and slopes take its mean, while the series takes the highest valence state and the lowest conduction one. Under biaxial strain the crystal is a film on the named plane with a free face, and under uniaxial stress a bar along the named direction with free sides, both by linear elasticity. Slopes are for the printed orientation under each equivalent plane or direction. The series takes at each sign the one that lowers the energy most, as if the defect could turn. The values hold only for the printed form and its copies under the host's symmetry. Any form on an unlike site or along an unlike bond wasn't strained, though it can lie close in energy and have slopes of the other sign.", "notes": ["By the search it can also take the charge -1, at which it wasn't strained."], "host_crystal": {"space_group": "P3_121", "a_b_c_Å": {"HSE06": [5.066, 5.066, 5.698], "DD-r²SCAN": [4.996, 4.996, 5.633], "r²SCAN": [4.987, 4.987, 5.675]}, "volume_per_atom_Å3": {"HSE06": 14.07, "DD-r²SCAN": 13.53, "r²SCAN": 13.58}, "bulk_modulus_GPa": {"HSE06": 37, "DD-r²SCAN": 39, "r²SCAN": 40}, "elastic_constants_in_HSE06_GPa": {"C11": 62, "C12": 19, "C13": 22, "C14": -3, "C24": 3, "C33": 99, "C44": 37, "C56": -3, "C66": 22}, "band_gap_eV": {"HSE06": 5.51, "DD-r²SCAN": 7.84, "r²SCAN": 4.22}, "gap_under_pressure_meV_per_GPa": {"HSE06": 56.0, "DD-r²SCAN": 51.3, "r²SCAN": 41.7}, "dipole_to_add_per_unit_charge_for_the_conduction_band_in_HSE06_eV": [2.2, 2.2, 1.5, 0.0, 0.0, 0.0]}, "states": [{"charge": 1, "net_spin_μB": 0, "structure_in_HSE06": {"point_group_within_0.1_Å": "1", "in_words": "One H lies between the sites, with 1 O at 1.00 Å. One Hf has 3 O at 1.90 to 1.91 Å and 1 O at 2.10 Å, and lies on a site of Ge, which in the perfect crystal has 4 neighbours at a mean 1.74 Å. The host's other largest moves are O by 0.42 Å and Ge by 0.35 Å.", "nearest_atoms_Å": ["H -0.28 -0.41 -1.31", "Hf 0.33 0.36 1.27", "O -0.73 -0.25 -0.43", "O 2.09 0.57 0.58", "O -0.35 1.99 1.99", "O 0.26 -0.95 2.66", "Ge -2.52 -0.04 -0.77"]}, "Bader_charges_and_volumes_in_HSE06": "H +0.67 e and 1.4 Å³; Hf +2.73 e and 12.6 Å³; the perfect host's Ge +2.60 e and 7.5 Å³; the perfect host's O -1.30 e and 17.3 Å³", "elastic_dipole_eV": {"HSE06": [2.9, 3.0, 3.7, 0.9, -0.2, -2.4], "DD-r²SCAN": [2.7, 3.0, 4.3, 1.2, -0.6, -2.6], "r²SCAN": [2.9, 3.2, 4.3, 1.4, -0.7, -2.5]}, "relaxation_volume_Å3": {"HSE06": 13.3, "DD-r²SCAN": 12.9, "r²SCAN": 13.0}, "relaxation_volume_with_the_Fermi_level_at_the_conduction_band_Å3": {"HSE06": 22.2, "DD-r²SCAN": 21.2, "r²SCAN": 19.7}, "slopes_of_the_formation_energy": {"meV_per_%_of_biaxial_strain": {"(0 0 1)": {"HSE06": -42, "DD-r²SCAN": -39, "r²SCAN": -41}}, "meV_per_%_of_strain_under_uniaxial_stress": {"[1 0 0]": {"HSE06": -16, "DD-r²SCAN": -14, "r²SCAN": -12}, "[1 1 0]": {"HSE06": 11, "DD-r²SCAN": 16, "r²SCAN": 13}, "[0 1 0]": {"HSE06": -42, "DD-r²SCAN": -44, "r²SCAN": -43}}}}], "agreement_of_the_methods": "Each of the defect's volumes and slopes has 3 methods. Of the 6 that aren't close to zero, they agree on every sign, and their range is a median 9% of the largest size.", "series_in_HSE06": {"hydrostatic_pressure": {"volume_change_%": [-1.5, 0.0, 1.5], "pressure_GPa": [0.57, 0.0, -0.55], "band_gap_eV": [5.543, 5.513, 5.48], "charge_+1": {"change_in_formation_energy_meV": [47, 0, -46], "the_same_at_the_conduction_band_meV": [77, 0, -79], "mean_distance_from_H_to_its_1_nearest_O_Å": [1.003, 1.001, 0.998], "mean_distance_from_Hf_to_its_4_nearest_O_Å": [1.952, 1.953, 1.955]}}, "biaxial_strain_on_(0 0 1)": {"strain_%": [-2.0, -1.0, 0.0, 1.0, 2.0], "stress_GPa": [-1.51, -0.73, 0.0, 0.7, 1.36], "volume_change_per_unit_strain": 1.55, "band_gap_eV": [5.557, 5.546, 5.513, 5.474, 5.432], "rise_of_the_valence_top_beyond_its_mean_slope_meV": [26, 3, 0, 0, 0], "charge_+1": {"change_in_formation_energy_meV": [105, 44, 0, -42, -85], "the_same_at_the_conduction_band_meV": [149, 77, 0, -81, -166], "mean_distance_from_H_to_its_1_nearest_O_Å": [1.001, 1.001, 1.001, 1.001, 1.0], "mean_distance_from_Hf_to_its_4_nearest_O_Å": [1.953, 1.953, 1.953, 1.954, 1.955]}}, "uniaxial_stress_along_[1 0 0]_unless_another_is_named": {"strain_%": [-1.0, 0.0, 1.0], "stress_GPa": [-0.52, 0.0, 0.54], "volume_change_per_unit_strain": 0.58, "band_gap_eV": [5.525, 5.513, 5.498], "charge_+1": {"direction": ["[1 1 0]", null, "[0 1 0]"], "change_in_formation_energy_meV": [-10, 0, -42], "the_same_at_the_conduction_band_meV": [2, 0, -57], "mean_distance_from_H_to_its_1_nearest_O_Å": [0.999, 1.001, 0.999], "mean_distance_from_Hf_to_its_4_nearest_O_Å": [1.954, 1.953, 1.954]}}}, "run_times": ["HSE06 relaxation and search for lower states of the perfect supercell, in the DFT code (126 atoms): 28 s on one H200.", "HSE06 relaxation and search for lower states, in the DFT code (127 atoms): 32 s on one H100.", "HSE06 relaxations and searches for lower states under strain of the perfect supercell, in the DFT code, 4 runs (126 atoms): 42 to 70 s each on one H200.", "HSE06 relaxations and searches for lower states under strain, in the DFT code (127 atoms): 162 s on one H100.", "DD-r²SCAN relaxation and search for lower states of the perfect supercell, in the DFT code (126 atoms): 34 s on one H200.", "DD-r²SCAN relaxation and search for lower states, in the DFT code (127 atoms): 42 s on one H100.", "r²SCAN relaxation and search for lower states of the perfect supercell, in the DFT code (126 atoms): 163 s on 8 vCPUs (AMD EPYC).", "r²SCAN relaxation and search for lower states, in the DFT code (127 atoms): 219 s on 8 vCPUs (AMD EPYC 9755)."]}